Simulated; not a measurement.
{"formula": "WRh4Pt4", "space_group": "I4/mmm", "property": "orbital make-up of the electronic states", "method": {"name": "r²SCAN, with Löwdin's projections of the states", "program": "our DFT code", "known_error": "In our tests on 61 crystals, our DFT code and VASP agreed within 0.05 eV on a centre and 1 point on a share nine times in ten, but another choice of orbitals often changes a share by 10 to 60% of itself, and typically moves a centre by 0.1 eV, or by 0.3 for an early metal's d and 0.7 for a metal's p."}, "notes": ["Our DFT code projects the states on free atoms' orbitals, made orthogonal by Löwdin's method, and our own script averages over energy, so counts and shares are approximate.", "A shell's centre is the mean energy of the middle 80% of its filled states, over all its element's atoms, and its marks are the means around their 10% and 90% points. Its count includes its share of the bonds, so a formally empty shell has one too.", "Energies are from the Fermi level, and states are counted down to −12 eV, or −17 for W 5d. A shell may have gaps between its marks, so its centre is a mean and needn't be a level. Weight in a distant band can pull a mark far out, and the centre too.", "Densities of states are of both spins, and are converged to about 5%, except beside narrow peaks and in dips. Those at the Fermi level are averaged over about 0.1 eV, so beside a steep edge they take in its tail.", "The rest of the states lies in shells that aren't named, such as most elements' outer s, or in no orbital, as between the atoms. Most metals' empty p shells aren't projected on, so their neighbours' counts and shares take in part of that weight.", "These states are calculated without spin–orbit coupling, which would split Pt 5d and W 5d."], "structure": {"cell": {"a": 8.197, "c": 3.898}, "sites": [["W", "2a", 0, 0, 0], ["Rh", "8i", 0.3311, 0, 0], ["Pt", "8h", 0.3363, 0.3363, 0]], "relaxed_in": "r²SCAN", "starting_structure": "a guess, made by putting other elements into another crystal's structure, and relaxing or resizing it with learned potentials"}, "values": {"filled_shells": {"W 5d": {"electrons_per_atom": 4.7, "centre_eV": -3.93, "lower_mark_eV": -6.7, "upper_mark_eV": -1.2}, "Rh 4d": {"electrons_per_atom": 8.2, "centre_eV": -2.85, "lower_mark_eV": -5.7, "upper_mark_eV": -0.7}, "Pt 5d": {"electrons_per_atom": 8.8, "centre_eV": -4.12, "lower_mark_eV": -6.4, "upper_mark_eV": -1.2}}, "states_at_the_fermi_level_per_eV_per_atom": 0.92, "mean_states_per_eV_per_atom_in_ranges_from_the_fermi_level": {"−1.5 to 0 eV": 1.06, "−0.3 to 0 eV": 0.8, "0 to 0.3 eV": 1.01, "0 to 1.5 eV": 0.88}, "shares_at_the_fermi_level_percent": {"Rh 4d": 58, "Pt 5d": 33, "W 5d": 3, "the rest": 6}, "states_at_the_fermi_level_per_eV_per_atom_of_its_element": {"W 5d": 0.26, "Rh 4d": 1.19, "Pt 5d": 0.68}}, "ground_state": {"method": "r²SCAN", "program": "our DFT code", "energy_above_hull_meV_per_atom": 5, "magnetic_order": "none"}, "notes_on_the_results": {"notes": ["Within 1.5 eV of the Fermi level the density of states, per eV and atom and averaged over about 0.1 eV, is highest (1.45) at −1.00 eV. Within 1.5 eV of the Fermi level it is lowest (0.53) at +0.85 eV."]}, "run_times": {"this_property": ["Our DFT code, r²SCAN single point with density of states (9 atoms, 10×10×10 k-mesh, 19×19×19 k-mesh for the density of states): 33 s on 16 vCPUs (AMD EPYC)."]}}